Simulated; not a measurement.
{"material": "amorphous Si₄₂Y₃₁La₂₇ oxide", "family": "silicate, aluminate and oxynitride glasses", "design": {"Al": 0, "Mg": 0, "Sr": 0, "La": 27, "Y": 31, "Sc": 0, "Ta": 0, "Ti": 0, "nitrogen": 0}, "nominal_atomic_percent": {"Si": 15.5, "Y": 11.44, "La": 9.96, "O": 63.1}, "method": "One small cell of this glass, which a learned potential quenched from the melt. r²SCAN in the DFT code relaxed the atoms without spin, in a cell whose volume the potential had set, and HSE06 was run on the result. A gap lies between a cell's highest filled and lowest empty levels at Γ, so tail and defect states count. The formation energy is from the elements' crystals and O₂ and N₂ molecules, with no correction. The quench is many orders of magnitude faster than any real melt's, and the glass has no hydrogen or pores, so a deposited film may be denser or lighter. This composition may crystallise or unmix when it is really melted.", "check_against_measurements": "None of these values has been checked against measurements.", "atoms_in_the_cell": {"La": 8, "O": 51, "Si": 12, "Y": 10}, "shows_crystalline_order": false, "formation_energy_ev_per_atom": -3.46, "r2scan_gap_ev": 4.434, "hse06_gap_ev": 5.634, "relaxation": {"converged": true, "steps": 7, "energy_change_ev": -0.126, "largest_force_left_ev_per_angstrom": 0.024}, "structure_from_the_learned_potential": {"cubic_cell_side_angstrom": 10.503, "positions_angstrom": {"La": [[3.86, 3.327, 0.923], [3.678, 2.914, 5.159], [6.426, 10.052, 2.536], [10.502, 1.797, 2.683], [7.958, 4.269, 9.482], [0.062, 7.971, 6.911], [8.395, 0.851, 6.475], [10.367, 8.473, 0.829]], "O": [[3.579, 8.342, 9.011], [10.074, 2.847, 0.652], [8.284, 5.788, 4.491], [2.583, 1.637, 2.049], [1.635, 2.297, 6.897], [9.415, 1.009, 8.759], [4.027, 4.493, 3.17], [5.191, 6.281, 4.9], [5.694, 9.099, 0.358], [8.127, 1.397, 2.502], [5.752, 3.195, 5.719], [4.577, 0.39, 6.74], [1.806, 3.082, 9.636], [7.488, 3.962, 1.514], [3.937, 5.102, 7.884], [10.219, 5.214, 6.3], [5.962, 6.423, 9.271], [0.904, 8.946, 9.035], [3.337, 6.976, 2.998], [9.109, 8.467, 5.163], [3.289, 0.701, 10.09], [3.875, 5.529, 0.019], [5.372, 8.427, 6.598], [6.796, 10.251, 5.201], [1.787, 6.69, 8.07], [3.118, 9.52, 1.741], [8.22, 8.432, 2.721], [10.456, 4.771, 9.417], [10.195, 1.519, 5.09], [10.376, 7.064, 3.044], [7.511, 2.689, 7.7], [1.988, 7.834, 5.412], [8.341, 3.412, 5.456], [5.578, 3.828, 9.643], [5.694, 1.879, 1.836], [7.546, 1.877, 10.461], [5.768, 6.507, 2.305], [7.118, 5.177, 7.094], [0.958, 0.201, 0.645], [2.483, 4.887, 5.521], [10.306, 4.161, 3.805], [8.571, 6.767, 0.348], [7.027, 10.423, 8.66], [8.533, 9.849, 0.17], [1.905, 7.374, 0.28], [0.134, 9.594, 3.17], [4.574, 9.619, 4.26], [2.191, 0.854, 4.738], [8.365, 7.846, 7.724], [1.484, 4.48, 1.408], [0.655, 10.418, 6.869]], "Si": [[2.063, 7.803, 9.237], [7.225, 2.357, 1.536], [1.06, 1.13, 5.869], [8.152, 0.571, 9.673], [7.057, 3.687, 6.489], [4.849, 5.231, 9.229], [0.689, 3.879, 0.097], [9.588, 8.411, 3.639], [5.289, 9.84, 5.721], [4.647, 6.01, 3.398], [9.352, 4.647, 5.038], [2.55, 0.365, 1.032]], "Y": [[2.441, 9.263, 3.877], [7.947, 6.035, 2.293], [7.347, 8.067, 9.612], [4.128, 7.57, 0.843], [7.213, 7.095, 6.035], [1.445, 4.477, 7.648], [4.812, 10.157, 8.842], [3.62, 6.769, 6.444], [1.544, 5.535, 3.436], [1.076, 0.906, 8.965]]}}, "structure_relaxed_by_dft": {"cubic_cell_side_angstrom": 10.503, "positions_angstrom": {"La": [[3.841, 3.323, 0.928], [3.743, 2.946, 5.214], [6.401, 10.029, 2.542], [10.479, 1.843, 2.636], [8.013, 4.246, 9.55], [0.086, 7.953, 6.895], [8.445, 0.874, 6.482], [10.376, 8.458, 0.812]], "O": [[3.591, 8.376, 9.051], [9.951, 2.983, 0.614], [8.307, 5.784, 4.489], [2.527, 1.618, 2.042], [1.594, 2.325, 6.892], [9.412, 0.998, 8.803], [3.995, 4.506, 3.147], [5.201, 6.275, 4.854], [5.682, 9.096, 0.371], [8.11, 1.392, 2.522], [5.826, 3.166, 5.747], [4.588, 0.367, 6.779], [1.758, 3.054, 9.657], [7.431, 3.936, 1.536], [3.948, 5.029, 7.842], [10.262, 5.286, 6.284], [5.892, 6.431, 9.294], [0.926, 8.959, 8.997], [3.324, 7.001, 2.997], [9.136, 8.443, 5.161], [3.263, 0.719, 10.09], [3.801, 5.493, 10.459], [5.374, 8.392, 6.598], [6.833, 10.214, 5.292], [1.848, 6.721, 8.033], [3.083, 9.515, 1.697], [8.208, 8.389, 2.739], [0.002, 4.851, 9.406], [10.211, 1.536, 5.026], [10.394, 7.056, 3.035], [7.559, 2.714, 7.742], [2.045, 7.902, 5.433], [8.403, 3.43, 5.509], [5.552, 3.808, 9.659], [5.668, 1.836, 1.853], [7.512, 1.821, 10.495], [5.729, 6.49, 2.25], [7.14, 5.199, 7.109], [0.921, 0.227, 0.61], [2.505, 4.905, 5.494], [10.33, 4.16, 3.822], [8.552, 6.716, 0.351], [7.036, 10.397, 8.664], [8.52, 9.801, 0.171], [1.875, 7.357, 0.241], [0.131, 9.585, 3.159], [4.613, 9.647, 4.288], [2.228, 0.868, 4.782], [8.381, 7.826, 7.723], [1.469, 4.438, 1.415], [0.578, 10.466, 6.838]], "Si": [[2.08, 7.82, 9.216], [7.189, 2.332, 1.558], [1.049, 1.162, 5.843], [8.142, 0.535, 9.695], [7.112, 3.703, 6.527], [4.827, 5.193, 9.214], [0.666, 3.907, 0.076], [9.594, 8.396, 3.629], [5.316, 9.826, 5.768], [4.622, 6.022, 3.37], [9.385, 4.669, 5.054], [2.507, 0.364, 1.016]], "Y": [[2.472, 9.298, 3.875], [7.91, 6.013, 2.305], [7.329, 8.031, 9.605], [4.115, 7.538, 0.797], [7.244, 7.12, 6.019], [1.476, 4.501, 7.658], [4.828, 10.203, 8.903], [3.651, 6.76, 6.42], [1.554, 5.521, 3.412], [1.076, 0.894, 8.916]]}}, "run_times": ["a learned potential's quench at 7 K/ps in LAMMPS, 4 melts to a run, 4 runs (401 atoms): 2,683 to 4,030 s each on 4 vCPUs (AMD EPYC, Intel Xeon).", "a learned potential's quench of 6 small cells in LAMMPS (81 atoms): 224 s on 4 vCPUs (AMD EPYC).", "r²SCAN relaxation, 6 runs (79 to 81 atoms): 21 to 36 s each on 16 vCPUs (AMD EPYC).", "r²SCAN single point, 6 runs (79 to 81 atoms): 5 to 12 s each on 16 vCPUs (AMD EPYC, Intel Xeon).", "HSE06 single point, 6 runs (79 to 81 atoms): 11 to 24 s each on 16 vCPUs (AMD EPYC, Intel Xeon)."]}